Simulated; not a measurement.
{"material": "P6₃mc InN(10-10) on P4/nmm BiOBr(001)", "family": "junctions of semiconductors and insulators", "design": {"substrate": "BiOBr", "film": "InN", "fit": 1}, "method": "One abrupt interface between two stoichiometric slabs in vacuum, at 0 K, with the film strained to the substrate. Indices are on the axes of each space group's standard setting. Each crystal was relaxed beforehand in r²SCAN+rVV10 in VASP. The learned potential PET-MAD ranked its faces and endings, and with D3 chose the arrangement, and but for magnetic metals and some other magnets set the film's thinning and inner displacements and each slab's far face, which DFT holds as they are. r²SCAN+rVV10 in our DFT code (PAW, 480 eV, dipole correction) relaxed up to 6 Å on each side of the interface, and the same atoms of each slab alone, for up to three pairs of endings. The values are those of the pair with the highest work of separation less the cost of its two cuts, which is the potential's less what the bare slabs gain in DFT. Band edges are those of the unstrained bulk crystals in HSE06, plus any spin–orbit shift, lined up by the atoms' potentials in each slab's middle, and followed to the interface along any field there. The spin–orbit shifts of BiOBr and InN are HSE06's own, on that build. They're how far the whole zone's edges move, against the mean potential, when the coupling is turned on.", "check_against_measurements": {"summary": "The valence offsets were compared with published measurements on 103 pairs, whatever face was measured, and the conduction offsets on 40, many of them derived from measured gaps. They were 0.91 and 0.93 eV off (root mean square). Half of the valence offsets were within 0.38 eV, but 19 missed by over 1 eV, and the worst by 3.9 eV. Sorted afterwards, those with a face that is said to be made neutral by a partly filled plane, or with a warning of a field, did no better than predicting no change, and those with a gap of over 6 eV were about 1.2 eV off. The work and the dipole are unchecked. About a fifth of the library was added after this comparison: most of its magnets, ordered alloys and semimetals, every crystal of over 24 atoms, and those with Pr, Nd or a noble gas.", "properties": {"valence offset": {"bar": "missed, with a mean error in a change of 0.92 eV, against a bar of 0.35 and 1.76 for predicting no change", "least_change_taken_as_resolved": "0.95 eV"}, "conduction offset": {"bar": "missed, with a mean error in a change of 0.70 eV, against a bar of 0.35 and 1.42 for predicting no change", "least_change_taken_as_resolved": "0.95 eV"}}}, "warnings": ["Nothing tests how far the two crystals would react in time, or whether this interface could be grown. Other faces, endings or oxygen contents can give very different values."], "caution": "Some of these results are doubtful; see the notes after them.", "substrate": {"formula": "BiOBr", "space_group": "P4/nmm", "lattice_lengths_A": [3.926, 3.926, 8.146], "face": "(001)", "cells_in_the_ending": 1, "outer_planes_before_relaxing": "Br, Bi at 1.5 Å, O₂ at 2.8 Å", "on_the_relaxed_bare_face": "each element's outermost atom lies at a depth of 0.0 Å for Br, 1.6 Å for Bi and 2.8 Å for O", "hse06_gap_eV": 2.68, "r2scan_rvv10_gap_without_spin_orbit_coupling_eV": 2.52, "spin_orbit_coupling_included": true, "bare_ionisation_energy_eV": 7.82, "bare_electron_affinity_eV": 5.14}, "film": {"formula": "InN", "space_group": "P6_3mc", "lattice_lengths_A": [3.54, 3.54, 5.723], "face": "(10-10)", "cells_in_the_ending": 1, "outer_planes_before_relaxing": "InN, InN at 1.0 Å", "on_the_relaxed_bare_face": "each element's outermost atom lies at a depth of 0.0 Å for N and 0.2 Å for In", "note": "The lattice lengths are the unstrained crystal's, and the bare levels the strained film's.", "hse06_gap_eV": 0.68, "r2scan_rvv10_gap_without_spin_orbit_coupling_eV": 0.04, "spin_orbit_coupling_included": true, "bare_ionisation_energy_eV": 5.77, "bare_electron_affinity_eV": 5.09}, "fit": "3 cells of InN(10-10) on 4 of BiOBr(001), with [0001] along [110], in 61.6 Å² and 168 atoms; the film is strained by +4.5% and −3.0% in the plane and −1.0% along its normal", "values": {"valence_offset_eV": 2.43, "conduction_offset_eV": 0.44, "work_of_separation_J_per_m2": 0.33, "shortest_distance_across_A": 3.09, "interface_dipole_eV": 0.39, "alignment": "staggered (type II), with the lower conduction edge in BiOBr and the higher valence edge in InN"}, "standard_errors": {"valence_offset_eV": 0.2, "conduction_offset_eV": 0.2, "interface_dipole_eV": 0.2}, "definitions": {"valence_offset_eV": "The film's valence edge less the substrate's.", "conduction_offset_eV": "The film's conduction edge less the substrate's.", "work_of_separation_J_per_m2": "The energy to part the interface into two relaxed slabs, with the film still strained.", "shortest_distance_across_A": "The shortest distance between an atom of the substrate and one of the film.", "interface_dipole_eV": "How far joining raises the film's levels against the substrate's, from where a common vacuum level puts them.", "standard_errors": "Rough allowances for tied endings, a field in a slab, charge in r²SCAN's bands or a semimetal's gap on the k-mesh. They aren't statistical, and leave out the method's own error."}, "search": ["the learned potential PET-MAD, with D3's dispersion, relaxed 32 placings, and has a work of separation of 0.41 J/m² for this one", "BiOBr ends, before relaxing and in one cell of its face, in Br, Bi at 1.5 Å, O₂ at 2.8 Å", "InN ends, before relaxing and in one cell of its face, in InN, InN at 1.0 Å"], "other_endings": [], "bonding": "shortest distance across 3.09 Å (N–Br, the film's atom first); contacts within 1.17 times their covalent radii and 0.7 Å of both atoms' shortest: none", "structure": {"cell_A": [[3.926, 3.926, 0.0], [-7.851, 7.851, 0.0], [0.0, 0.0, 60.48]], "symbols": "Br Bi O O Bi Br Br Bi O O Bi Br Br Bi O O Bi Br Br Bi O O Bi Br Br Bi O O Bi Br Br Bi O O Bi Br Br Bi O O Bi Br Br Bi O O Bi Br Br Bi O O Bi Br Br Bi O O Bi Br Br Bi O O Bi Br Br Bi O O Bi Br In N In N In N In N In N In N In N In N In N In N In N In N In N In N In N In N In N In N In N In N In N In N In N In N In N In N In N In N In N In N In N In N In N In N In N In N In N In N In N In N In N In N In N In N In N In N In N In N", "substrate_atoms": 72, "positions_from_the_learned_potential_A": [[-1.97, 3.93, 6.86], [-3.93, 5.89, 8.46], [-0.0, 7.85, 9.7], [-1.97, 5.89, 9.7], [-1.97, 3.93, 10.94], [-3.93, 5.89, 12.48], [-1.96, 3.93, 15.04], [-3.93, 5.89, 16.59], [-3.93, 3.93, 17.83], [-1.96, 5.89, 17.83], [-1.96, 3.93, 19.08], [-3.93, 5.89, 20.63], [-1.96, 3.93, 23.18], [-3.93, 5.89, 24.69], [-0.0, 7.84, 25.95], [-1.95, 5.89, 25.95], [-1.97, 3.95, 27.18], [-3.92, 5.9, 28.7], [-1.97, 7.86, 6.86], [-3.93, 9.81, 8.46], [-3.93, 7.85, 9.7], [-1.97, 9.82, 9.7], [-1.97, 7.85, 10.94], [-3.93, 9.81, 12.48], [-1.96, 7.85, 15.04], [-3.93, 9.81, 16.59], [-3.93, 7.85, 17.83], [-5.89, 5.89, 17.83], [-1.96, 7.85, 19.08], [-3.93, 9.81, 20.63], [-1.96, 7.85, 23.18], [-3.93, 9.82, 24.67], [-3.93, 7.86, 25.95], [-1.97, 9.81, 25.95], [-1.97, 7.85, 27.15], [-3.91, 9.76, 28.91], [-5.89, 7.86, 6.86], [-0.01, 1.96, 8.46], [3.92, 3.93, 9.7], [1.96, 1.96, 9.7], [-5.89, 7.85, 10.94], [0.0, 1.96, 12.48], [-5.89, 7.85, 15.04], [0.0, 1.96, 16.59], [0.0, 0.0, 17.83], [-5.89, 9.81, 17.83], [-5.89, 7.85, 19.08], [0.0, 1.96, 20.63], [-5.89, 7.85, 23.18], [-0.01, 1.96, 24.7], [-3.93, 11.76, 25.95], [-5.87, 9.81, 25.95], [-5.87, 7.85, 27.18], [0.02, 1.98, 28.64], [1.96, 3.93, 6.86], [-0.01, 5.89, 8.46], [-0.0, 3.93, 9.7], [1.96, 5.89, 9.7], [1.96, 3.93, 10.94], [0.0, 5.89, 12.48], [1.96, 3.93, 15.04], [0.0, 5.89, 16.59], [0.0, 3.93, 17.83], [1.96, 5.89, 17.83], [1.96, 3.93, 19.08], [0.0, 5.89, 20.63], [1.96, 3.93, 23.18], [-0.0, 5.89, 24.67], [-0.0, 3.95, 25.95], [1.94, 5.89, 25.95], [1.96, 3.92, 27.13], [-0.05, 5.9, 28.91], [-0.67, 1.3, 53.39], [1.82, 3.79, 53.62], [-5.14, 9.92, 52.76], [-6.66, 8.39, 52.7], [-1.89, 2.69, 50.58], [0.51, 5.1, 50.62], [1.4, 3.37, 49.67], [-0.14, 1.83, 49.68], [-0.58, 1.39, 47.61], [1.82, 3.79, 47.59], [-5.16, 9.9, 46.63], [-6.69, 8.37, 46.64], [-1.89, 2.7, 44.57], [0.51, 5.1, 44.56], [1.38, 3.36, 43.59], [-0.14, 1.83, 43.61], [-0.58, 1.39, 41.53], [1.82, 3.79, 41.52], [-5.16, 9.9, 40.56], [-6.69, 8.37, 40.57], [-1.89, 2.7, 38.5], [0.51, 5.1, 38.48], [1.38, 3.36, 37.52], [-0.14, 1.83, 37.54], [-0.57, 1.4, 35.45], [1.82, 3.79, 35.45], [-5.15, 9.88, 34.55], [-6.68, 8.36, 34.56], [-1.89, 2.75, 32.43], [0.53, 5.14, 32.46], [1.33, 3.29, 31.81], [-0.12, 1.85, 31.74], [-3.29, 3.91, 53.39], [-0.8, 6.4, 53.62], [0.1, 4.68, 52.76], [-1.42, 3.16, 52.7], [-4.51, 5.31, 50.58], [-2.11, 7.71, 50.62], [-1.22, 5.99, 49.67], [-2.75, 4.45, 49.68], [-3.19, 4.01, 47.61], [-0.8, 6.41, 47.59], [0.08, 4.67, 46.63], [-1.45, 3.14, 46.64], [-4.5, 5.32, 44.57], [-2.11, 7.72, 44.56], [-1.23, 5.97, 43.59], [-2.76, 4.45, 43.61], [-3.19, 4.01, 41.53], [-0.8, 6.41, 41.52], [0.08, 4.67, 40.56], [-1.45, 3.14, 40.57], [-4.5, 5.32, 38.5], [-2.11, 7.72, 38.48], [-1.23, 5.97, 37.52], [-2.76, 4.45, 37.54], [-3.2, 4.04, 35.45], [-0.81, 6.43, 35.45], [0.06, 4.67, 34.55], [-1.46, 3.15, 34.56], [-4.47, 5.35, 32.33], [-2.08, 7.74, 32.35], [-1.28, 5.9, 31.59], [-2.74, 4.45, 31.52], [-5.9, 6.53, 53.39], [-3.42, 9.02, 53.62], [-2.52, 7.3, 52.76], [-4.04, 5.77, 52.7], [-7.13, 7.93, 50.58], [-4.72, 10.33, 50.62], [-3.84, 8.6, 49.67], [-5.37, 7.07, 49.68], [-5.81, 6.63, 47.61], [-3.42, 9.03, 47.59], [-2.54, 7.28, 46.63], [-4.07, 5.75, 46.64], [-7.12, 7.94, 44.57], [-4.72, 10.33, 44.56], [-3.85, 8.59, 43.59], [-5.38, 7.06, 43.61], [-5.81, 6.63, 41.53], [-3.42, 9.03, 41.52], [-2.54, 7.28, 40.56], [-4.07, 5.75, 40.57], [-7.12, 7.94, 38.5], [-4.72, 10.33, 38.48], [-3.85, 8.59, 37.52], [-5.38, 7.06, 37.54], [-5.79, 6.62, 35.45], [-3.39, 9.01, 35.45], [-2.54, 7.28, 34.47], [-4.07, 5.75, 34.48], [-7.07, 7.94, 32.42], [-4.68, 10.35, 32.46], [-3.92, 8.54, 31.59], [-5.37, 7.09, 31.51]], "relaxed_positions_A": [[-1.97, 3.93, 6.86], [-3.93, 5.89, 8.46], [-0.0, 7.85, 9.7], [-1.97, 5.89, 9.7], [-1.97, 3.93, 10.94], [-3.93, 5.89, 12.48], [-1.96, 3.93, 15.04], [-3.93, 5.89, 16.59], [-3.93, 3.93, 17.83], [-1.96, 5.89, 17.83], [-1.96, 3.93, 19.08], [-3.93, 5.89, 20.63], [-1.96, 3.93, 23.18], [-3.93, 5.89, 24.72], [-0.0, 7.84, 25.96], [-1.95, 5.89, 25.96], [-1.97, 3.94, 27.22], [-3.92, 5.9, 28.71], [-1.97, 7.86, 6.86], [-3.93, 9.81, 8.46], [-3.93, 7.85, 9.7], [-1.97, 9.82, 9.7], [-1.97, 7.85, 10.94], [-3.93, 9.81, 12.48], [-1.96, 7.85, 15.04], [-3.93, 9.81, 16.59], [-3.93, 7.85, 17.83], [-5.89, 5.89, 17.83], [-1.96, 7.85, 19.08], [-3.93, 9.81, 20.63], [-1.96, 7.85, 23.18], [-3.93, 9.82, 24.7], [-3.92, 7.86, 25.96], [-1.97, 9.81, 25.96], [-1.96, 7.85, 27.18], [-3.92, 9.79, 28.86], [-5.89, 7.86, 6.86], [-0.01, 1.96, 8.46], [3.92, 3.93, 9.7], [1.96, 1.96, 9.7], [-5.89, 7.85, 10.94], [0.0, 1.96, 12.48], [-5.89, 7.85, 15.04], [0.0, 1.96, 16.59], [0.0, 0.0, 17.83], [-5.89, 9.81, 17.83], [-5.89, 7.85, 19.08], [0.0, 1.96, 20.63], [-5.89, 7.85, 23.18], [-0.0, 1.96, 24.74], [-3.93, 11.76, 25.96], [-5.87, 9.81, 25.96], [-5.87, 7.84, 27.22], [0.0, 1.96, 28.65], [1.96, 3.93, 6.86], [-0.01, 5.89, 8.46], [-0.0, 3.93, 9.7], [1.96, 5.89, 9.7], [1.96, 3.93, 10.94], [0.0, 5.89, 12.48], [1.96, 3.93, 15.04], [0.0, 5.89, 16.59], [0.0, 3.93, 17.83], [1.96, 5.89, 17.83], [1.96, 3.93, 19.08], [0.0, 5.89, 20.63], [1.96, 3.93, 23.18], [0.0, 5.89, 24.7], [-0.0, 3.94, 25.96], [1.94, 5.89, 25.96], [1.96, 3.92, 27.17], [-0.03, 5.89, 28.86], [-0.66, 1.3, 53.43], [1.83, 3.79, 53.66], [-5.13, 9.92, 52.8], [-6.65, 8.4, 52.74], [-1.88, 2.7, 50.62], [0.52, 5.1, 50.66], [1.41, 3.37, 49.71], [-0.12, 1.84, 49.72], [-0.57, 1.4, 47.65], [1.83, 3.8, 47.63], [-5.15, 9.91, 46.67], [-6.68, 8.38, 46.68], [-1.88, 2.71, 44.61], [0.52, 5.11, 44.6], [1.4, 3.36, 43.63], [-0.13, 1.84, 43.65], [-0.57, 1.4, 41.58], [1.83, 3.8, 41.56], [-5.15, 9.91, 40.6], [-6.68, 8.38, 40.61], [-1.88, 2.71, 38.54], [0.52, 5.11, 38.53], [1.4, 3.36, 37.56], [-0.13, 1.84, 37.58], [-0.56, 1.41, 35.49], [1.83, 3.8, 35.49], [-5.15, 9.89, 34.6], [-6.67, 8.36, 34.59], [-1.88, 2.74, 32.46], [0.53, 5.14, 32.5], [1.31, 3.28, 31.84], [-0.13, 1.84, 31.73], [-3.27, 3.92, 53.43], [-0.79, 6.41, 53.66], [0.11, 4.69, 52.8], [-1.41, 3.16, 52.74], [-4.5, 5.32, 50.62], [-2.1, 7.72, 50.66], [-1.21, 5.99, 49.71], [-2.74, 4.46, 49.72], [-3.18, 4.02, 47.65], [-0.79, 6.42, 47.63], [0.09, 4.67, 46.67], [-1.44, 3.14, 46.68], [-4.49, 5.33, 44.61], [-2.1, 7.72, 44.6], [-1.22, 5.98, 43.63], [-2.75, 4.45, 43.65], [-3.18, 4.02, 41.58], [-0.79, 6.42, 41.56], [0.09, 4.67, 40.6], [-1.44, 3.14, 40.61], [-4.49, 5.33, 38.54], [-2.1, 7.72, 38.53], [-1.22, 5.98, 37.56], [-2.75, 4.45, 37.58], [-3.19, 4.04, 35.5], [-0.8, 6.43, 35.49], [0.07, 4.67, 34.6], [-1.46, 3.15, 34.59], [-4.47, 5.35, 32.37], [-2.08, 7.74, 32.41], [-1.3, 5.88, 31.69], [-2.75, 4.43, 31.51], [-5.89, 6.54, 53.43], [-3.41, 9.03, 53.66], [-2.51, 7.31, 52.8], [-4.03, 5.78, 52.74], [-7.12, 7.94, 50.62], [-4.71, 10.34, 50.66], [-3.83, 8.61, 49.71], [-5.36, 7.07, 49.72], [-5.8, 6.64, 47.65], [-3.41, 9.03, 47.63], [-2.53, 7.29, 46.67], [-4.06, 5.76, 46.68], [-7.11, 7.94, 44.61], [-4.71, 10.34, 44.6], [-3.84, 8.6, 43.63], [-5.37, 7.07, 43.65], [-5.8, 6.64, 41.58], [-3.41, 9.03, 41.56], [-2.53, 7.29, 40.6], [-4.06, 5.76, 40.61], [-7.11, 7.94, 38.54], [-4.71, 10.34, 38.53], [-3.84, 8.6, 37.56], [-5.37, 7.07, 37.58], [-5.78, 6.63, 35.5], [-3.39, 9.02, 35.49], [-2.54, 7.28, 34.53], [-4.07, 5.76, 34.51], [-7.08, 7.94, 32.46], [-4.68, 10.35, 32.5], [-3.94, 8.52, 31.69], [-5.39, 7.07, 31.51]], "largest_force_eV_per_A": 0.027}, "notes_on_the_results": {"warnings": ["r²SCAN all but closes InN's gap, so its edges are less sure.", "In r²SCAN's narrower gaps the two crystals' bands overlap, so charge that passes between them may make the offsets too small.", "The comparison with measurements had no search of the whole zone, and took every spin–orbit shift from r²SCAN, so it doesn't test how the edges of BiOBr and InN are found here."]}, "run_times": ["structure search with the learned potential PET-MAD and D3 (168 atoms): 501 s on 16 vCPUs (AMD EPYC).", "r²SCAN+rVV10 potentials and edges of a bulk crystal in our DFT code, 2 runs (4 to 6 atoms): 4 to 6 s each on 16 vCPUs (AMD EPYC).", "HSE06 band edges of a bulk crystal in our DFT code, 2 runs (4 to 6 atoms): 6 to 8 s each on 16 vCPUs (AMD EPYC).", "r²SCAN+rVV10 relaxation of a slab in our DFT code, 3 runs (72 to 168 atoms): 41 to 737 s each on 16 vCPUs (Intel Xeon).", "r²SCAN+rVV10 single point of a slab in our DFT code, 3 runs (72 to 168 atoms): 47 to 261 s each on 16 vCPUs (Intel Xeon).", "HSE06 band edges of BiOBr, at listed points and over the zone, in our DFT code (6 atoms): 13 s on 16 vCPUs (AMD EPYC).", "HSE06 band edges of BiOBr over the zone, without and with spin–orbit coupling, each started from r²SCAN, in our DFT code (6 atoms): 175 s on 16 vCPUs (Intel Xeon).", "HSE06 band edges of InN, at listed points and over the zone, in our DFT code (4 atoms): 10 s on 16 vCPUs (AMD EPYC).", "HSE06 band edges of InN over the zone, without and with spin–orbit coupling, each started from r²SCAN, in our DFT code (4 atoms): 100 s on 16 vCPUs (Intel Xeon)."]}